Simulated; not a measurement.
{"material": "P4/n SrBr₂(001) on F-43m SiGe(110)", "family": "junctions of semiconductors and insulators", "design": {"substrate": "SiGe", "film": "SrBr2", "fit": 1}, "method": "One abrupt interface between two stoichiometric slabs in vacuum, at 0 K, with the film strained to the substrate. Indices are on the axes of each space group's standard setting. Each crystal was relaxed beforehand in r²SCAN+rVV10 in VASP. The learned potential PET-MAD ranked its faces and endings, and with D3 chose the arrangement, and but for magnetic metals and some other magnets set the film's thinning and inner displacements and each slab's far face, which DFT holds as they are. r²SCAN+rVV10 in our DFT code (PAW, 480 eV, dipole correction) relaxed up to 6 Å on each side of the interface, and the same atoms of each slab alone, for up to three pairs of endings. The values are those of the pair with the highest work of separation less the cost of its two cuts, which is the potential's less what the bare slabs gain in DFT. Band edges are those of the unstrained bulk crystals in HSE06, plus any spin–orbit shift from r²SCAN in VASP, lined up by the atoms' potentials in each slab's middle, and followed to the interface along any field there.", "check_against_measurements": {"summary": "The valence offsets were compared with published measurements on 103 pairs, whatever face was measured, and the conduction offsets on 40, many of them derived from measured gaps. They were 0.91 and 0.93 eV off (root mean square). Half of the valence offsets were within 0.38 eV, but 19 missed by over 1 eV, and the worst by 3.9 eV. Sorted afterwards, those with a face that is said to be made neutral by a partly filled plane, or with a warning of a field, did no better than predicting no change, and those with a gap of over 6 eV were about 1.2 eV off. The work and the dipole are unchecked. About a fifth of the library was added after this comparison: most of its magnets, ordered alloys and semimetals, every crystal of over 24 atoms, and those with Pr, Nd or a noble gas.", "properties": {"valence offset": {"bar": "missed, with a mean error in a change of 0.92 eV, against a bar of 0.35 and 1.76 for predicting no change", "least_change_taken_as_resolved": "0.95 eV"}, "conduction offset": {"bar": "missed, with a mean error in a change of 0.70 eV, against a bar of 0.35 and 1.42 for predicting no change", "least_change_taken_as_resolved": "0.95 eV"}}}, "known_limit": "Our DFT code often warns that a k-mesh, which is shifted off Γ, lacks the crystal's symmetry. For 107 bulk crystals with that warning, the HSE06 gaps were within 0.1 eV of VASP's. Its effect on the slabs is untested.", "warnings": ["Only those faces of SrBr₂ that have small cells were tried, so it may have one of lower energy.", "Nothing tests how far the two crystals would react in time, or whether this interface could be grown. Other faces, endings or oxygen contents can give very different values."], "caution": "Some of these results are doubtful; see the notes after them.", "substrate": {"formula": "SiGe", "space_group": "F-43m", "lattice_lengths_A": [5.53, 5.53, 5.53], "face": "(110)", "cells_in_the_ending": 1, "outer_planes_before_relaxing": "SiGe, SiGe at 2.0 Å", "on_the_relaxed_bare_face": "each element's outermost atom lies at a depth of 0.0 Å for Ge and 0.8 Å for Si", "hse06_gap_eV": 1.01, "r2scan_rvv10_gap_without_spin_orbit_coupling_eV": 0.72, "spin_orbit_coupling_included": true, "bare_ionisation_energy_eV": 5.11, "bare_electron_affinity_eV": 4.1}, "film": {"formula": "SrBr2", "space_group": "P4/n", "lattice_lengths_A": [11.598, 11.598, 7.085], "face": "(001)", "cells_in_the_ending": 1, "outer_planes_before_relaxing": "Br, Br₄ at 0.9 Å, Sr₄ at 1.8 Å, SrBr₄ at 2.7 Å (the cut goes through a plane of Br₂, and leaves it partly filled, with Br)", "on_the_relaxed_bare_face": "each element's outermost atom lies at a depth of 0.0 Å for Br and 1.8 Å for Sr", "note": "The lattice lengths are the unstrained crystal's, and the bare levels the strained film's.", "hse06_gap_eV": 5.51, "r2scan_rvv10_gap_without_spin_orbit_coupling_eV": 5.03, "spin_orbit_coupling_included": true, "bare_ionisation_energy_eV": 7.34, "bare_electron_affinity_eV": 1.83}, "fit": "1 cell of SrBr₂(001) on 6 of SiGe(110), with [010] along [001], in 129.8 Å² and 246 atoms; the film is strained by +1.1% and −4.6% in the plane and +1.8% along its normal", "values": {"valence_offset_eV": -2.77, "conduction_offset_eV": 1.73, "work_of_separation_J_per_m2": 0.49, "shortest_distance_across_A": 2.41, "interface_dipole_eV": -0.54, "alignment": "straddling (type I), with the lower conduction edge in SiGe and the higher valence edge in SiGe"}, "standard_errors": {}, "definitions": {"valence_offset_eV": "The film's valence edge less the substrate's.", "conduction_offset_eV": "The film's conduction edge less the substrate's.", "work_of_separation_J_per_m2": "The energy to part the interface into two relaxed slabs, with the film still strained.", "shortest_distance_across_A": "The shortest distance between an atom of the substrate and one of the film.", "interface_dipole_eV": "How far joining raises the film's levels against the substrate's, from where a common vacuum level puts them."}, "search": ["the learned potential PET-MAD, with D3's dispersion, relaxed 32 placings, and has a work of separation of 0.53 J/m² for this one", "SiGe ends, before relaxing and in one cell of its face, in SiGe, SiGe at 2.0 Å", "SrBr₂ ends, before relaxing and in one cell of its face, in Br, Br₄ at 0.9 Å, Sr₄ at 1.8 Å, SrBr₄ at 2.7 Å (the cut goes through a plane of Br₂, and leaves it partly filled, with Br)", "the far face of SiGe, away from the interface, is capped with hydrogen, which the count of atoms includes"], "other_endings": [], "bonding": "shortest distance across 2.41 Å (Br–Si, the film's atom first); contacts within 1.17 times their covalent radii and 0.7 Å of both atoms' shortest: Br–Si 2.3 per nm² at 2.41–2.60 Å, Br–Ge 0.8 per nm² at 2.72 Å, Sr–Si 1.5 per nm² at 3.17–3.38 Å, Sr–Ge 3.1 per nm² at 3.20–3.65 Å", "structure": {"cell_A": [[0.0, 11.061, 0.0], [-11.732, 0.0, 0.0], [0.0, 0.0, 60.48]], "symbols": "Ge Si Ge Si Ge Si Ge Si Ge Si Ge Si Ge Si Ge Si Ge Si Ge Si Ge Si Ge Si H H Ge Si Ge Si Ge Si Ge Si Ge Si Ge Si Ge Si Ge Si Ge Si Ge Si Ge Si Ge Si H H Ge Si Ge Si Ge Si Ge Si Ge Si Ge Si Ge Si Ge Si Ge Si Ge Si Ge Si Ge Si H H Ge Si Ge Si Ge Si Ge Si Ge Si Ge Si Ge Si Ge Si Ge Si Ge Si Ge Si Ge Si H H Ge Si Ge Si Ge Si Ge Si Ge Si Ge Si Ge Si Ge Si Ge Si Ge Si Ge Si Ge Si H H Ge Si Ge Si Ge Si Ge Si Ge Si Ge Si Ge Si Ge Si Ge Si Ge Si Ge Si Ge Si H H Br Br Br Br Br Sr Sr Sr Sr Sr Br Br Br Br Br Br Br Br Br Br Sr Sr Sr Sr Sr Br Br Br Br Br Br Br Br Br Br Sr Sr Sr Sr Sr Br Br Br Br Br Br Br Br Br Br Sr Sr Sr Sr Sr Br Br Br Br Br Br Br Br Br Br Sr Sr Sr Sr Sr Br Br Br Br Br Br Br Br Br Br Sr Sr Sr Sr Sr Br Br Br Br Br", "substrate_atoms": 156, "positions_from_the_learned_potential_A": [[-5.86, 2.75, 8.58], [-3.9, 1.4, 8.56], [-7.81, 0.0, 10.5], [-5.86, 4.15, 10.5], [-5.86, 2.77, 12.45], [-7.82, 1.38, 12.45], [-7.82, 0.0, 14.41], [-5.87, 4.15, 14.41], [-5.87, 2.77, 16.36], [-7.82, 1.38, 16.36], [-7.82, 5.53, 18.32], [-5.87, 4.15, 18.32], [-5.87, 2.77, 20.27], [-7.82, 1.38, 20.27], [-7.82, 0.0, 22.23], [-5.87, 4.15, 22.23], [-5.87, 2.77, 24.18], [-7.82, 1.38, 24.18], [-7.83, 0.03, 26.17], [-5.87, 4.14, 26.14], [-5.89, 2.8, 28.14], [-7.83, 1.37, 28.21], [-7.88, 10.66, 29.92], [-5.86, 4.43, 29.92], [-5.86, 3.64, 7.33], [-3.9, 0.52, 7.36], [-5.86, 8.28, 8.58], [-3.9, 6.93, 8.56], [-7.81, 5.53, 10.5], [-5.86, 9.68, 10.5], [-5.86, 8.3, 12.45], [-7.82, 6.91, 12.45], [-7.82, 5.53, 14.41], [-5.87, 9.68, 14.41], [-5.87, 8.3, 16.36], [-7.82, 6.91, 16.36], [-7.82, 11.06, 18.32], [-5.87, 9.68, 18.32], [-5.87, 8.3, 20.27], [-7.82, 6.91, 20.27], [-7.82, 5.53, 22.23], [-5.87, 9.68, 22.23], [-5.87, 8.3, 24.18], [-7.82, 6.91, 24.18], [-7.83, 5.51, 26.11], [-5.87, 9.7, 26.15], [-5.88, 8.29, 28.08], [-7.83, 6.89, 28.04], [-7.84, 5.83, 30.18], [-5.86, 9.33, 30.26], [-5.86, 9.17, 7.33], [-3.9, 6.05, 7.36], [-1.95, 2.75, 8.58], [-11.72, 1.4, 8.56], [-3.9, 0.0, 10.5], [-1.95, 4.15, 10.5], [-1.95, 2.77, 12.45], [-3.91, 1.38, 12.45], [-3.91, 0.0, 14.41], [-1.96, 4.15, 14.41], [-1.96, 2.77, 16.36], [-3.91, 1.38, 16.36], [-3.91, 5.53, 18.32], [-1.96, 4.15, 18.32], [-1.96, 2.77, 20.27], [-3.91, 1.38, 20.27], [-3.91, 0.0, 22.23], [-1.96, 4.15, 22.23], [-1.96, 2.77, 24.18], [-3.91, 1.38, 24.18], [-3.92, 0.04, 26.16], [-1.96, 4.13, 26.13], [-1.92, 2.73, 28.06], [-3.92, 1.42, 28.14], [-4.01, 10.87, 29.9], [-1.92, 4.41, 29.77], [-1.95, 3.64, 7.33], [-11.72, 0.52, 7.36], [-1.95, 8.28, 8.58], [-11.72, 6.93, 8.56], [-3.9, 5.53, 10.5], [-1.95, 9.68, 10.5], [-1.95, 8.3, 12.45], [-3.91, 6.91, 12.45], [-3.91, 5.53, 14.41], [-1.96, 9.68, 14.41], [-1.96, 8.3, 16.36], [-3.91, 6.91, 16.36], [-3.91, 11.06, 18.32], [-1.96, 9.68, 18.32], [-1.96, 8.3, 20.27], [-3.91, 6.91, 20.27], [-3.91, 5.53, 22.23], [-1.96, 9.68, 22.23], [-1.96, 8.3, 24.18], [-3.91, 6.91, 24.18], [-3.91, 5.54, 26.16], [-1.96, 9.7, 26.13], [-1.94, 8.28, 28.06], [-3.91, 6.93, 28.12], [-3.87, 5.79, 30.21], [-1.88, 9.96, 29.74], [-1.95, 9.17, 7.33], [-11.72, 6.05, 7.36], [-9.77, 2.75, 8.58], [-7.81, 1.4, 8.56], [-11.72, 0.0, 10.5], [-9.77, 4.15, 10.5], [-9.77, 2.77, 12.45], [-11.73, 1.38, 12.45], [0.0, 0.0, 14.41], [-9.78, 4.15, 14.41], [-9.78, 2.77, 16.36], [0.0, 1.38, 16.36], [0.0, 5.53, 18.32], [-9.78, 4.15, 18.32], [-9.78, 2.77, 20.27], [0.0, 1.38, 20.27], [0.0, 0.0, 22.23], [-9.78, 4.15, 22.23], [-9.78, 2.77, 24.18], [0.0, 1.38, 24.18], [-11.73, 0.01, 26.16], [-9.78, 4.11, 26.18], [-9.81, 2.73, 28.19], [-0.01, 1.27, 28.22], [-11.61, 0.03, 30.32], [-9.81, 4.51, 29.85], [-9.77, 3.64, 7.33], [-7.81, 0.52, 7.36], [-9.77, 8.28, 8.58], [-7.81, 6.93, 8.56], [-11.72, 5.53, 10.5], [-9.77, 9.68, 10.5], [-9.77, 8.3, 12.45], [-11.73, 6.91, 12.45], [0.0, 5.53, 14.41], [-9.78, 9.68, 14.41], [-9.78, 8.3, 16.36], [0.0, 6.91, 16.36], [0.0, 11.06, 18.32], [-9.78, 9.68, 18.32], [-9.78, 8.3, 20.27], [0.0, 6.91, 20.27], [0.0, 5.53, 22.23], [-9.78, 9.68, 22.23], [-9.78, 8.3, 24.18], [0.0, 6.91, 24.18], [-11.73, 5.51, 26.13], [-9.78, 9.68, 26.14], [-9.78, 8.29, 28.07], [-11.72, 6.89, 28.07], [-0.03, 5.85, 30.23], [-9.87, 9.31, 30.23], [-9.77, 9.17, 7.33], [-7.81, 6.05, 7.36], [-7.39, 8.81, 53.15], [-3.93, 9.75, 52.07], [-2.42, 6.2, 51.97], [-10.86, 7.87, 52.07], [-0.63, 0.36, 51.97], [-3.41, 1.45, 50.98], [-5.55, 7.25, 51.33], [-11.38, 5.1, 50.99], [-9.24, 10.36, 51.32], [-1.53, 8.81, 50.46], [-4.99, 4.27, 50.22], [-8.45, 5.61, 50.21], [-9.8, 2.29, 50.22], [-6.34, 0.95, 50.21], [-7.39, 8.81, 49.39], [-1.53, 3.27, 49.52], [-4.0, 7.82, 48.69], [-0.52, 6.54, 48.47], [-10.79, 9.79, 48.69], [-2.54, 0.01, 48.47], [-7.39, 3.28, 48.44], [-5.5, 10.42, 47.61], [-3.31, 5.05, 47.65], [-9.29, 7.2, 47.61], [-11.47, 1.51, 47.65], [-4.91, 2.26, 46.73], [-6.29, 5.62, 46.75], [-9.87, 4.29, 46.73], [-8.5, 0.93, 46.75], [-7.39, 8.81, 45.8], [-1.53, 3.28, 45.87], [-4.01, 9.82, 44.94], [-2.63, 6.47, 44.92], [-10.78, 7.79, 44.94], [-0.42, 0.09, 44.92], [-3.44, 1.65, 44.03], [-5.64, 7.03, 44.03], [-11.35, 4.9, 44.03], [-9.14, 10.58, 44.03], [-1.53, 8.81, 43.26], [-4.94, 4.25, 42.96], [-8.44, 5.58, 43.01], [-9.84, 2.3, 42.96], [-6.35, 0.97, 43.01], [-7.39, 8.81, 42.19], [-1.53, 3.28, 42.27], [-3.98, 7.83, 41.5], [-0.48, 6.5, 41.45], [-10.81, 9.78, 41.5], [-2.57, 0.05, 41.45], [-7.39, 3.28, 41.2], [-5.48, 10.43, 40.43], [-3.28, 5.05, 40.43], [-9.3, 7.18, 40.43], [-11.51, 1.5, 40.43], [-4.91, 2.26, 39.52], [-6.29, 5.62, 39.53], [-9.87, 4.29, 39.52], [-8.5, 0.93, 39.53], [-7.39, 8.81, 38.59], [-1.53, 3.28, 38.65], [-4.01, 9.82, 37.72], [-2.63, 6.47, 37.71], [-10.78, 7.79, 37.72], [-0.42, 0.09, 37.71], [-3.39, 1.62, 36.88], [-5.77, 6.98, 36.73], [-11.39, 4.91, 36.86], [-9.16, 10.53, 36.84], [-1.49, 8.8, 36.11], [-4.87, 4.17, 35.88], [-8.56, 5.56, 35.93], [-9.86, 2.21, 35.66], [-6.27, 0.91, 35.73], [-7.51, 8.81, 34.85], [-1.52, 3.28, 35.05], [-3.85, 7.92, 34.42], [-0.41, 6.46, 34.21], [-10.86, 9.75, 34.3], [-2.64, 0.12, 34.19], [-7.38, 3.32, 34.25], [-5.42, 10.3, 33.22], [-3.34, 5.17, 33.31], [-9.34, 7.19, 32.86], [-11.62, 1.36, 33.22], [-5.53, 2.87, 31.74], [-6.4, 5.97, 33.2], [-9.82, 3.73, 32.25], [-8.12, 0.57, 32.33], [-2.03, 2.89, 31.6]], "relaxed_positions_A": [[-5.86, 2.75, 8.58], [-3.9, 1.4, 8.56], [-7.81, 0.0, 10.5], [-5.86, 4.15, 10.5], [-5.86, 2.77, 12.45], [-7.82, 1.38, 12.45], [-7.82, 0.0, 14.41], [-5.87, 4.15, 14.41], [-5.87, 2.77, 16.36], [-7.82, 1.38, 16.36], [-7.82, 5.53, 18.32], [-5.87, 4.15, 18.32], [-5.87, 2.77, 20.27], [-7.82, 1.38, 20.27], [-7.82, 0.0, 22.23], [-5.87, 4.15, 22.23], [-5.87, 2.77, 24.18], [-7.82, 1.38, 24.18], [-7.83, 0.03, 26.18], [-5.87, 4.15, 26.13], [-5.91, 2.82, 28.13], [-7.84, 1.39, 28.2], [-7.86, 10.68, 29.86], [-5.82, 4.42, 29.91], [-5.86, 3.64, 7.33], [-3.9, 0.52, 7.36], [-5.86, 8.28, 8.58], [-3.9, 6.93, 8.56], [-7.81, 5.53, 10.5], [-5.86, 9.68, 10.5], [-5.86, 8.3, 12.45], [-7.82, 6.91, 12.45], [-7.82, 5.53, 14.41], [-5.87, 9.68, 14.41], [-5.87, 8.3, 16.36], [-7.82, 6.91, 16.36], [-7.82, 11.06, 18.32], [-5.87, 9.68, 18.32], [-5.87, 8.3, 20.27], [-7.82, 6.91, 20.27], [-7.82, 5.53, 22.23], [-5.87, 9.68, 22.23], [-5.87, 8.3, 24.18], [-7.82, 6.91, 24.18], [-7.82, 5.52, 26.12], [-5.88, 9.69, 26.16], [-5.84, 8.29, 28.09], [-7.82, 6.89, 28.07], [-7.82, 5.78, 30.19], [-5.85, 9.4, 30.28], [-5.86, 9.17, 7.33], [-3.9, 6.05, 7.36], [-1.95, 2.75, 8.58], [-11.72, 1.4, 8.56], [-3.9, 0.0, 10.5], [-1.95, 4.15, 10.5], [-1.95, 2.77, 12.45], [-3.91, 1.38, 12.45], [-3.91, 0.0, 14.41], [-1.96, 4.15, 14.41], [-1.96, 2.77, 16.36], [-3.91, 1.38, 16.36], [-3.91, 5.53, 18.32], [-1.96, 4.15, 18.32], [-1.96, 2.77, 20.27], [-3.91, 1.38, 20.27], [-3.91, 0.0, 22.23], [-1.96, 4.15, 22.23], [-1.96, 2.77, 24.18], [-3.91, 1.38, 24.18], [-3.92, 0.01, 26.13], [-1.94, 4.14, 26.12], [-1.9, 2.76, 28.07], [-3.93, 1.48, 28.08], [-3.98, 10.8, 29.69], [-1.91, 4.44, 29.77], [-1.95, 3.64, 7.33], [-11.72, 0.52, 7.36], [-1.95, 8.28, 8.58], [-11.72, 6.93, 8.56], [-3.9, 5.53, 10.5], [-1.95, 9.68, 10.5], [-1.95, 8.3, 12.45], [-3.91, 6.91, 12.45], [-3.91, 5.53, 14.41], [-1.96, 9.68, 14.41], [-1.96, 8.3, 16.36], [-3.91, 6.91, 16.36], [-3.91, 11.06, 18.32], [-1.96, 9.68, 18.32], [-1.96, 8.3, 20.27], [-3.91, 6.91, 20.27], [-3.91, 5.53, 22.23], [-1.96, 9.68, 22.23], [-1.96, 8.3, 24.18], [-3.91, 6.91, 24.18], [-3.9, 5.54, 26.16], [-1.95, 9.72, 26.11], [-1.92, 8.28, 28.02], [-3.89, 6.92, 28.13], [-3.86, 5.79, 30.24], [-1.77, 9.99, 29.68], [-1.95, 9.17, 7.33], [-11.72, 6.05, 7.36], [-9.77, 2.75, 8.58], [-7.81, 1.4, 8.56], [-11.72, 0.0, 10.5], [-9.77, 4.15, 10.5], [-9.77, 2.77, 12.45], [-11.73, 1.38, 12.45], [0.0, 0.0, 14.41], [-9.78, 4.15, 14.41], [-9.78, 2.77, 16.36], [0.0, 1.38, 16.36], [0.0, 5.53, 18.32], [-9.78, 4.15, 18.32], [-9.78, 2.77, 20.27], [0.0, 1.38, 20.27], [0.0, 0.0, 22.23], [-9.78, 4.15, 22.23], [-9.78, 2.77, 24.18], [0.0, 1.38, 24.18], [-11.71, 0.01, 26.16], [-9.78, 4.11, 26.19], [-9.84, 2.72, 28.23], [-0.05, 1.24, 28.22], [-11.51, -0.0, 30.36], [-9.83, 4.53, 29.82], [-9.77, 3.64, 7.33], [-7.81, 0.52, 7.36], [-9.77, 8.28, 8.58], [-7.81, 6.93, 8.56], [-11.72, 5.53, 10.5], [-9.77, 9.68, 10.5], [-9.77, 8.3, 12.45], [-11.73, 6.91, 12.45], [0.0, 5.53, 14.41], [-9.78, 9.68, 14.41], [-9.78, 8.3, 16.36], [0.0, 6.91, 16.36], [0.0, 11.06, 18.32], [-9.78, 9.68, 18.32], [-9.78, 8.3, 20.27], [0.0, 6.91, 20.27], [0.0, 5.53, 22.23], [-9.78, 9.68, 22.23], [-9.78, 8.3, 24.18], [0.0, 6.91, 24.18], [-11.72, 5.53, 26.13], [-9.77, 9.68, 26.14], [-9.75, 8.29, 28.07], [-11.69, 6.9, 28.08], [-0.02, 5.89, 30.25], [-9.8, 9.32, 30.23], [-9.77, 9.17, 7.33], [-7.81, 6.05, 7.36], [-7.42, 8.78, 53.15], [-3.96, 9.72, 52.06], [-2.45, 6.17, 51.97], [-10.89, 7.84, 52.06], [-0.66, 0.33, 51.96], [-3.44, 1.42, 50.98], [-5.58, 7.23, 51.32], [-11.41, 5.08, 50.98], [-9.27, 10.33, 51.32], [-1.56, 8.78, 50.45], [-5.02, 4.24, 50.21], [-8.48, 5.58, 50.2], [-9.83, 2.26, 50.22], [-6.37, 0.92, 50.2], [-7.42, 8.78, 49.39], [-1.56, 3.25, 49.51], [-4.03, 7.79, 48.69], [-0.55, 6.51, 48.47], [-10.82, 9.76, 48.68], [-2.57, -0.01, 48.46], [-7.42, 3.25, 48.43], [-5.53, 10.39, 47.61], [-3.34, 5.02, 47.64], [-9.32, 7.17, 47.61], [-11.5, 1.48, 47.64], [-4.94, 2.23, 46.73], [-6.32, 5.59, 46.74], [-9.9, 4.26, 46.73], [-8.53, 0.9, 46.74], [-7.42, 8.78, 45.8], [-1.56, 3.25, 45.86], [-4.04, 9.8, 44.94], [-2.66, 6.44, 44.92], [-10.81, 7.76, 44.94], [-0.45, 0.06, 44.92], [-3.47, 1.62, 44.02], [-5.67, 7.0, 44.02], [-11.38, 4.87, 44.02], [-9.17, 10.55, 44.02], [-1.56, 8.78, 43.25], [-4.98, 4.22, 42.95], [-8.47, 5.55, 43.0], [-9.87, 2.27, 42.95], [-6.38, 0.94, 43.0], [-7.42, 8.78, 42.19], [-1.56, 3.25, 42.26], [-4.01, 7.8, 41.5], [-0.51, 6.47, 41.45], [-10.84, 9.75, 41.5], [-2.6, 0.02, 41.45], [-7.42, 3.25, 41.2], [-5.51, 10.4, 40.42], [-3.31, 5.02, 40.42], [-9.33, 7.16, 40.42], [-11.54, 1.47, 40.42], [-4.94, 2.23, 39.51], [-6.32, 5.59, 39.53], [-9.9, 4.26, 39.51], [-8.53, 0.9, 39.53], [-7.42, 8.78, 38.58], [-1.56, 3.25, 38.65], [-4.04, 9.8, 37.72], [-2.66, 6.44, 37.7], [-10.81, 7.76, 37.72], [-0.45, 0.06, 37.7], [-3.41, 1.58, 36.87], [-5.82, 6.93, 36.69], [-11.41, 4.88, 36.85], [-9.2, 10.49, 36.82], [-1.53, 8.78, 36.09], [-4.89, 4.12, 35.88], [-8.57, 5.51, 35.97], [-9.88, 2.19, 35.73], [-6.32, 0.88, 35.79], [-7.6, 8.75, 34.84], [-1.53, 3.24, 35.07], [-3.9, 7.89, 34.41], [-0.47, 6.44, 34.22], [-10.92, 9.73, 34.29], [-2.7, 0.12, 34.14], [-7.42, 3.28, 34.23], [-5.52, 10.27, 33.31], [-3.36, 5.11, 33.33], [-9.44, 7.13, 32.77], [-11.58, 1.39, 33.26], [-5.48, 2.81, 31.76], [-6.43, 5.93, 33.21], [-9.86, 3.79, 32.31], [-8.17, 0.61, 32.37], [-1.98, 2.88, 31.6]], "largest_force_eV_per_A": 0.059}, "notes_on_the_results": {"warnings": ["Alone, the slab of SiGe has states deep in its gap, as a face that isn't fully reconstructed does. Its bare levels, the dipole and the work may therefore be far from a real surface's, and so may the line-up where the crystals hardly bond.", "SrBr₂'s bare levels, and so the dipole, are those of its partly filled plane, and may be far from a real surface's. So may the line-up, where the crystals hardly bond."]}, "run_times": ["structure search with the learned potential PET-MAD and D3 (246 atoms): 521 s on 16 vCPUs (AMD EPYC).", "r²SCAN+rVV10 potentials and edges of a bulk crystal in our DFT code, 2 runs (2 to 30 atoms): 3 to 19 s each on 16 vCPUs (AMD EPYC, Intel Xeon).", "HSE06 band edges of a bulk crystal in our DFT code (2 atoms): 4 s on 16 vCPUs (AMD EPYC).", "HSE06 band edges of a bulk crystal in our DFT code (30 atoms): 23 s on 60 vCPUs (AMD EPYC).", "r²SCAN+rVV10 relaxation of a slab in our DFT code, 3 runs (90 to 246 atoms): 51 to 1,334 s each on 16 vCPUs (Intel Xeon).", "r²SCAN+rVV10 single point of a slab in our DFT code, 3 runs (90 to 246 atoms): 54 to 680 s each on 16 vCPUs (Intel Xeon)."]}